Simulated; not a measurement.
{"formula": "FrOsCl6", "space_group": "C2/c", "property": "magnetic ground state among collinear orders", "method": {"name": "r²SCAN+rVV10", "program": "dft", "known_error": "On insulators without a U in our tests, it told rightly whether a magnet has a net moment or is an antiferromagnet in 124 of 135, missed measured ordered moments by 0.4 μB on average, and gave an order to 9 of 22 that really have none."}, "notes": ["The moments are spins alone, and a site's is that within a sphere whose radius is about 0.4 of its atom's shortest bond. That holds only a third to three quarters of a 4d or 5d ion's spin.", "A label such as Cl1 counts that element's sites, in the structure's order.", "The values with spin–orbit coupling rest on a further run, with no atom moved and the spins started along c. All the others leave it out.", "Nearly all the compounds of Fr from which the hull is built are copies of like elements' compounds, so a missing competing phase is likelier than usual.", "Without a U, the gap in r²SCAN+rVV10 of a compound with moments on an open d shell can be several times too narrow.", "With spin–orbit coupling a gap in r²SCAN+rVV10 is usually too narrow, so it needn't be nearer the real one than the gap without.", "The magnetic orders were compared without spin–orbit coupling, which is strong on Os, and can change which is lowest."], "caution": "Some of these results are doubtful; see the notes after them.", "structure": {"cell": {"a": 12.076, "b": 6.277, "c": 12.177, "beta": 102.34}, "sites": [["Fr", "4e", 0, 0.1202, 0.25], ["Os", "4c", 0.25, 0.25, 0], ["Cl", "8f", 0.079, 0.378, 0.8987], ["Cl", "8f", 0.1597, 0.0531, 0.5424], ["Cl", "8f", 0.2166, 0.416, 0.1592]], "relaxed_in": "r²SCAN+rVV10", "starting_structure": "a guess, made by putting other elements into another crystal's structure, with its cell estimated from like compounds, by learned potentials and a fit to DFT's volumes"}, "values": {"magnetic_order": "antiferromagnetic", "kind_of_order_is_decided_in_this_method": true, "net_moment_μB_per_formula_unit": 0.0, "site_moments_μB": {"Os": [1.62, -1.62], "Cl1": [0.09, -0.09], "Cl2": [0.1, -0.1], "Cl3": [0.1, -0.1]}, "with_spin_orbit": {"sizes_of_spin_moments_μB": {"Os": 1.56}}, "without_it_on_the_same_k_points": {"sizes_of_spin_moments_μB": {"Os": 1.62}}, "list_of_orders": [{"order": "the ground state's order (spins opposed in all of the Os–Os pairs at 6.28 Å, half at 6.81 Å and half at 6.85 Å)", "energy_meV_per_magnetic_atom": -14.0}, {"order": "spins opposed in none of the Os–Os pairs at 6.28 Å, all at 6.81 Å and all at 6.85 Å", "energy_meV_per_magnetic_atom": -10.5}, {"order": "spins opposed in none of the Os–Os pairs at 6.28 Å, all at 6.81 Å and half at 6.85 Å", "energy_meV_per_magnetic_atom": -10.3}, {"order": "spins opposed in none of the Os–Os pairs at 6.28 Å, all at 6.81 Å and none at 6.85 Å", "energy_meV_per_magnetic_atom": -10.0}, {"order": "parallel spins", "energy_meV_per_magnetic_atom": 0}]}, "ground_state": {"method": "r²SCAN+rVV10", "program": "dft", "energy_above_hull_meV_per_atom": 0}, "notes_on_the_results": {"notes": ["By their coarse meshes of k-points, the list's energies can be several meV off.", "Spins are opposed in all of the Os–Os pairs at 6.28 Å and in half at 6.81 Å. The spins form (110) layers 2.8 Å apart, two up and two down. With its spins parallel, the net moment is 3.00 μB per formula unit, which counts the spin outside the spheres too.", "No state is clearly lower than this one, of those found from ten collinear starts. The list's distances and energies, per Os, are from rougher runs with fewer k-points, on the structure relaxed from parallel spins. With the full k-points, and relaxed only where that promised a gain, this state lies 13.7 meV per Os below parallel spins. Relaxing this order promised next to no gain, so its structure is the one to which the parallel start relaxed. The list leaves out further states, from −4.3 up.", "The ground state's band edges weren't searched for again with spin–orbit coupling, so its gap with that may be too wide."]}}